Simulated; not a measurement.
{"material": "Im-3 IrAs₃(100) on Fd-3m ZnGa₂O₄(100)", "family": "junctions of semiconductors and insulators", "design": {"substrate": "ZnGa2O4", "film": "IrAs3", "fit": 1}, "method": "One abrupt interface between two stoichiometric slabs in vacuum, at 0 K, with the film strained to the substrate. Indices are on the axes of each space group's standard setting. Each crystal was relaxed beforehand in r²SCAN+rVV10 in VASP. The learned potential PET-MAD ranked its faces and endings, and with D3 chose the arrangement, and but for magnetic metals and some other magnets set the film's thinning and inner displacements and each slab's far face, which DFT holds as they are. r²SCAN+rVV10 in our DFT code (PAW, 480 eV, dipole correction) relaxed up to 6 Å on each side of the interface, and the same atoms of each slab alone, for up to three pairs of endings. The values are those of the pair with the highest work of separation less the cost of its two cuts, which is the potential's less what the bare slabs gain in DFT. That pair's bare substrate is then looked up in a table, made once beforehand, of the slabs that this library's calculations relaxed for the same cut of that face. The lowest in the same cell and on the same k-mesh is taken, unless one on another mesh, or in a smaller cell that tiles this one, is clearly lower. Any with more paired anions is passed over. The table's slab is run as it stands, in this cell and on this k-mesh, and here it's 0.38 J/m² lower than the search's own. So the work of separation, the substrate's bare levels and the dipole are that slab's. The bare film is the search's own, and may not be its lowest. The field that carries the joined cell's band edges to the interface is still fitted with the search's own slab. Band edges are those of the unstrained bulk crystals in HSE06, plus any spin–orbit shift, lined up by the atoms' potentials in each slab's middle, and followed to the interface along any field there. The spin–orbit shifts of ZnGa₂O₄ and IrAs₃ are from r²SCAN in VASP. For ZnGa₂O₄, VASP's first run ended with a residual of over 0.02 in its density, so the shifts are a second's, which left the kinetic energy's density unmixed.", "check_against_measurements": {"summary": "The valence offsets were compared with published measurements on 103 pairs, whatever face was measured, and the conduction offsets on 40, many of them derived from measured gaps. They were 0.91 and 0.93 eV off (root mean square). Half of the valence offsets were within 0.38 eV, but 19 missed by over 1 eV, and the worst by 3.9 eV. Sorted afterwards, those with a face that is said to be made neutral by a partly filled plane, or with a warning of a field, did no better than predicting no change, and those with a gap of over 6 eV were about 1.2 eV off. The work and the dipole are unchecked. About a fifth of the library was added after this comparison: most of its magnets, ordered alloys and semimetals, every crystal of over 24 atoms, and those with Pr, Nd or a noble gas.", "properties": {"valence offset": {"bar": "missed, with a mean error in a change of 0.92 eV, against a bar of 0.35 and 1.76 for predicting no change", "least_change_taken_as_resolved": "0.95 eV"}, "conduction offset": {"bar": "missed, with a mean error in a change of 0.70 eV, against a bar of 0.35 and 1.42 for predicting no change", "least_change_taken_as_resolved": "0.95 eV"}}}, "known_limit": "Our DFT code often warns that a k-mesh, which is shifted off Γ, lacks the crystal's symmetry. For 107 bulk crystals with that warning, the HSE06 gaps were within 0.1 eV of VASP's. Its effect on the slabs is untested.", "warnings": ["Nothing tests how far the two crystals would react in time, or whether this interface could be grown. Other faces, endings or oxygen contents can give very different values."], "caution": "Some of these results are doubtful; see the notes after them.", "substrate": {"formula": "ZnGa2O4", "space_group": "Fd-3m", "lattice_lengths_A": [8.322, 8.322, 8.322], "face": "(100)", "cells_in_the_ending": 1, "outer_planes_before_relaxing": "GaO₂, Zn at 1.1 Å, Ga₂O₄ at 2.2 Å (the cut goes through a plane of Ga₂O₄, and leaves it partly filled, with GaO₂)", "on_the_relaxed_bare_face": "each element's outermost atom lies at a depth of 0.0 Å for O, 1.1 Å for Ga and 1.4 Å for Zn", "hse06_gap_eV": 4.41, "r2scan_rvv10_gap_without_spin_orbit_coupling_eV": 3.2, "spin_orbit_coupling_included": true, "bare_ionisation_energy_eV": 8.93, "bare_electron_affinity_eV": 4.51}, "film": {"formula": "IrAs3", "space_group": "Im-3", "lattice_lengths_A": [8.492, 8.492, 8.492], "face": "(100)", "cells_in_the_ending": 1, "outer_planes_before_relaxing": "As₂, As₄ at 1.3 Å, Ir₄ at 2.1 Å, As₄ at 3.0 Å (the cut goes through a plane of As₄, and leaves it partly filled, with As₂)", "on_the_relaxed_bare_face": "each element's outermost atom lies at a depth of 0.0 Å for As and 1.6 Å for Ir", "note": "The lattice lengths are the unstrained crystal's, and the bare levels the strained film's.", "hse06_gap_eV": 0.73, "r2scan_rvv10_gap_without_spin_orbit_coupling_eV": 0.4, "spin_orbit_coupling_included": true, "bare_ionisation_energy_eV": 4.77, "bare_electron_affinity_eV": 4.04}, "fit": "1 cell of IrAs₃(100) on 2 of ZnGa₂O₄(100), with [010] along [001], in 69.3 Å² and 222 atoms; the film is strained by −2.0% and −2.0% in the plane and +1.2% along its normal", "values": {"valence_offset_eV": null, "conduction_offset_eV": null, "work_of_separation_J_per_m2": null, "shortest_distance_across_A": null, "interface_dipole_eV": null, "alignment": null}, "standard_errors": {"valence_offset_eV": null, "conduction_offset_eV": null, "interface_dipole_eV": null}, "definitions": {"valence_offset_eV": "The film's valence edge less the substrate's.", "conduction_offset_eV": "The film's conduction edge less the substrate's.", "work_of_separation_J_per_m2": "The energy to part the interface into two relaxed slabs, with the film still strained.", "shortest_distance_across_A": "The shortest distance between an atom of the substrate and one of the film.", "interface_dipole_eV": "How far joining raises the film's levels against the substrate's, from where a common vacuum level puts them.", "standard_errors": "Rough allowances for tied endings, a field in a slab, charge in r²SCAN's bands or a semimetal's gap on the k-mesh. They aren't statistical, and leave out the method's own error."}, "search": ["ZnGa₂O₄ ends, before relaxing and in one cell of its face, in GaO₂, Zn at 1.1 Å, Ga₂O₄ at 2.2 Å (the cut goes through a plane of Ga₂O₄, and leaves it partly filled, with GaO₂)", "IrAs₃ ends, before relaxing and in one cell of its face, in As₂, As₄ at 1.3 Å, Ir₄ at 2.1 Å, As₄ at 3.0 Å (the cut goes through a plane of As₄, and leaves it partly filled, with As₂)"], "other_endings": null, "bonding": null, "structure": {"cell_A": [[5.885, 5.885, 0.0], [-5.885, 5.885, 0.0], [0.0, 0.0, 60.48]], "symbols": "O Ga O Zn O O Ga Ga O O Zn O O Ga Ga O O Zn O O Ga Ga O O Zn O O Ga Ga O O Zn O O Ga Ga O O Zn O O Ga Ga O O Zn O O Ga Ga O O Zn O O Ga Ga O O Zn O Ga O O Ga O Zn O O Ga Ga O O Zn O O Ga Ga O O Zn O O Ga Ga O O Zn O O Ga Ga O O Zn O O Ga Ga O O Zn O O Ga Ga O O Zn O O Ga Ga O O Zn O O Ga Ga O O Zn O Ga O As As As As As As Ir Ir Ir Ir As As As As As As As As As As As As Ir Ir Ir Ir As As As As As As As As As As As As Ir Ir Ir Ir As As As As As As As As As As As As Ir Ir Ir Ir As As As As As As As As As As As As Ir Ir Ir Ir As As As As As As As As As As As As Ir Ir Ir Ir As As As As As As", "substrate_atoms": 126, "positions_from_the_learned_potential_A": [[1.33, 3.34, 7.64], [-0.07, 4.23, 8.11], [-1.48, 5.25, 8.03], [2.41, 2.98, 9.11], [-0.05, 1.24, 9.96], [0.04, 4.49, 10.04], [-1.54, 5.88, 9.83], [-4.55, 5.91, 10.27], [2.82, 4.59, 10.18], [-3.04, 7.22, 10.05], [-0.01, 2.82, 11.11], [-4.29, 5.92, 12.15], [-1.64, 5.89, 11.99], [-2.92, 7.36, 12.14], [2.95, 4.43, 12.14], [-1.61, 8.83, 12.23], [1.62, 2.93, 12.23], [5.8, 5.88, 13.19], [2.94, 4.28, 14.12], [-2.94, 7.49, 14.12], [1.47, 2.94, 14.22], [-1.47, 8.83, 14.22], [0.0, 1.61, 14.31], [-0.0, 4.28, 14.31], [-2.94, 5.88, 15.26], [-1.34, 8.83, 16.2], [1.34, 2.94, 16.2], [-0.0, 4.41, 16.3], [0.0, 1.47, 16.3], [-4.55, 5.88, 16.39], [-1.34, 5.88, 16.39], [-2.94, 8.83, 17.34], [-0.0, 1.34, 18.28], [-0.0, 4.55, 18.28], [-1.47, 5.88, 18.38], [-4.41, 5.88, 18.38], [2.94, 4.55, 18.47], [-2.94, 7.22, 18.47], [0.0, 2.94, 19.42], [-4.28, 5.88, 20.36], [-1.61, 5.88, 20.36], [-2.94, 7.36, 20.46], [2.94, 4.41, 20.46], [-1.61, 8.83, 20.55], [1.61, 2.94, 20.55], [0.0, 11.74, 21.45], [2.95, 4.26, 22.45], [-2.96, 7.48, 22.47], [1.48, 2.95, 22.52], [-1.46, 8.79, 22.5], [-0.0, 1.62, 22.58], [0.01, 4.25, 22.66], [-2.88, 5.9, 23.65], [-1.33, 8.77, 24.47], [1.28, 2.87, 24.58], [-0.06, 4.41, 24.66], [-0.07, 1.41, 24.46], [-4.58, 5.91, 24.9], [-1.23, 5.87, 24.66], [-2.94, 8.68, 25.59], [0.34, 4.45, 26.64], [1.6, 5.89, 26.54], [-2.89, 7.01, 26.65], [1.33, 9.23, 7.64], [-0.07, 10.11, 8.11], [4.41, 5.25, 8.03], [2.41, 8.87, 9.11], [-0.05, 7.13, 9.96], [0.04, 10.37, 10.04], [4.34, 5.88, 9.83], [1.34, 5.91, 10.27], [-3.06, 4.59, 10.18], [2.85, 7.22, 10.05], [-0.01, 8.7, 11.11], [1.6, 5.92, 12.15], [4.25, 5.89, 11.99], [2.97, 7.36, 12.14], [-2.93, 4.43, 12.14], [-1.61, 2.94, 12.23], [1.62, 8.81, 12.23], [-0.08, 5.88, 13.19], [-2.94, 4.28, 14.12], [2.94, 7.49, 14.12], [1.47, 8.83, 14.22], [-1.47, 2.94, 14.22], [-0.0, 7.49, 14.31], [-0.0, 10.16, 14.31], [2.94, 5.88, 15.26], [-1.34, 2.94, 16.2], [1.34, 8.83, 16.2], [-0.0, 10.3, 16.3], [0.0, 7.36, 16.3], [1.34, 5.88, 16.39], [4.55, 5.88, 16.39], [2.94, 8.83, 17.34], [0.0, 7.22, 18.28], [-0.0, 10.43, 18.28], [4.41, 5.88, 18.38], [1.47, 5.88, 18.38], [-2.94, 4.55, 18.47], [2.94, 7.22, 18.47], [0.0, 8.83, 19.42], [1.61, 5.88, 20.36], [4.28, 5.88, 20.36], [2.94, 7.36, 20.46], [-2.94, 4.41, 20.46], [-1.61, 2.94, 20.55], [1.61, 8.83, 20.55], [0.0, 5.87, 21.5], [-2.94, 4.3, 22.47], [2.96, 7.52, 22.44], [1.48, 8.83, 22.53], [-1.48, 2.98, 22.51], [0.03, 7.49, 22.61], [0.01, 10.16, 22.62], [3.01, 5.89, 23.51], [-1.36, 2.91, 24.62], [1.35, 8.84, 24.5], [-0.07, 10.3, 24.58], [-0.01, 7.32, 24.61], [1.4, 5.85, 24.67], [4.59, 5.9, 24.61], [-3.0, 3.11, 25.69], [-0.03, 10.23, 26.5], [-4.53, 5.83, 26.83], [0.47, 7.39, 26.68], [-1.22, 1.47, 52.84], [-5.5, 5.79, 52.84], [-2.09, 6.57, 51.55], [-0.41, 4.88, 51.54], [0.88, 7.85, 51.31], [-3.41, 3.56, 51.18], [-1.25, 8.61, 50.62], [-1.25, 2.78, 50.71], [1.63, 5.72, 50.62], [-4.19, 5.72, 50.71], [2.53, 3.62, 49.86], [0.83, 1.92, 49.86], [-0.38, 10.72, 49.83], [3.75, 6.59, 49.83], [-1.23, 7.48, 48.56], [-1.29, 3.96, 48.56], [0.51, 5.74, 48.56], [-3.01, 5.69, 48.56], [3.74, 6.62, 47.36], [-0.35, 10.72, 47.36], [0.83, 1.93, 47.3], [2.55, 3.63, 47.3], [-1.25, 2.78, 46.44], [-1.25, 8.67, 46.44], [-4.19, 5.72, 46.44], [1.69, 5.72, 46.44], [-3.33, 3.63, 45.57], [0.83, 7.81, 45.57], [-0.35, 4.83, 45.52], [-2.15, 6.62, 45.52], [-1.2, 1.61, 44.29], [-1.3, 9.84, 44.29], [-5.37, 5.75, 44.29], [2.87, 5.69, 44.29], [-2.15, 6.62, 43.06], [-0.35, 4.82, 43.06], [0.83, 7.81, 43.0], [-3.33, 3.63, 43.0], [-1.25, 8.66, 42.14], [-1.25, 2.78, 42.14], [1.69, 5.72, 42.14], [-4.19, 5.72, 42.14], [2.55, 3.63, 41.28], [0.83, 1.92, 41.28], [-0.35, 10.71, 41.22], [3.74, 6.62, 41.22], [-1.2, 7.49, 39.99], [-1.3, 3.96, 39.99], [0.51, 5.75, 39.99], [-3.01, 5.69, 39.99], [3.74, 6.62, 38.76], [-0.35, 10.71, 38.76], [0.83, 1.93, 38.71], [2.55, 3.63, 38.71], [-1.25, 2.78, 37.84], [-1.25, 8.67, 37.84], [-4.19, 5.72, 37.84], [1.69, 5.72, 37.84], [-3.33, 3.63, 36.98], [0.83, 7.81, 36.98], [-0.35, 4.83, 36.92], [-2.15, 6.62, 36.92], [-1.2, 1.61, 35.69], [-1.3, 9.84, 35.69], [-5.37, 5.75, 35.69], [2.87, 5.69, 35.69], [-2.15, 6.62, 34.46], [-0.35, 4.82, 34.46], [0.83, 7.81, 34.41], [-3.33, 3.63, 34.41], [-1.25, 8.66, 33.55], [-1.25, 2.78, 33.54], [1.69, 5.72, 33.55], [-4.19, 5.72, 33.54], [2.54, 3.63, 32.7], [0.84, 1.92, 32.67], [-0.34, 10.7, 32.63], [3.76, 6.59, 32.72], [-1.22, 7.49, 31.41], [-1.3, 3.95, 31.38], [0.51, 5.79, 31.4], [-3.02, 5.67, 31.4], [3.74, 6.65, 30.3], [-0.34, 10.76, 30.17], [0.83, 1.93, 30.08], [2.51, 3.68, 30.15], [-1.29, 2.78, 29.3], [-1.29, 8.73, 29.29], [-4.15, 5.74, 29.26], [1.7, 5.82, 29.3], [-3.32, 3.63, 28.18], [0.78, 7.91, 28.44], [-0.34, 4.78, 28.31], [-2.18, 6.71, 28.28], [-1.64, 10.01, 27.26], [3.69, 6.46, 27.54]], "relaxed_positions_A": [[1.33, 3.34, 7.64], [-0.07, 4.23, 8.11], [-1.48, 5.25, 8.03], [2.41, 2.98, 9.11], [-0.05, 1.24, 9.96], [0.04, 4.49, 10.04], [-1.54, 5.88, 9.83], [-4.55, 5.91, 10.27], [2.82, 4.59, 10.18], [-3.04, 7.22, 10.05], [-0.01, 2.82, 11.11], [-4.29, 5.92, 12.15], [-1.64, 5.89, 11.99], [-2.92, 7.36, 12.14], [2.95, 4.43, 12.14], [-1.61, 8.83, 12.23], [1.62, 2.93, 12.23], [5.8, 5.88, 13.19], [2.94, 4.28, 14.12], [-2.94, 7.49, 14.12], [1.47, 2.94, 14.22], [-1.47, 8.83, 14.22], [0.0, 1.61, 14.31], [0.0, 4.28, 14.31], [-2.94, 5.88, 15.26], [-1.34, 8.83, 16.2], [1.34, 2.94, 16.2], [0.0, 4.41, 16.3], [0.0, 1.47, 16.3], [-4.55, 5.88, 16.39], [-1.34, 5.88, 16.39], [-2.94, 8.83, 17.34], [0.0, 1.34, 18.28], [0.0, 4.55, 18.28], [-1.47, 5.88, 18.38], [-4.41, 5.88, 18.38], [2.94, 4.55, 18.47], [-2.94, 7.22, 18.47], [0.0, 2.94, 19.42], [-4.28, 5.88, 20.36], [-1.61, 5.88, 20.36], [-2.94, 7.36, 20.46], [2.94, 4.41, 20.46], [-1.61, 8.83, 20.55], [1.61, 2.94, 20.55], [0.0, 11.74, 21.47], [2.95, 4.26, 22.44], [-2.96, 7.47, 22.45], [1.48, 2.95, 22.53], [-1.45, 8.78, 22.51], [0.0, 1.62, 22.56], [0.01, 4.25, 22.65], [-2.89, 5.9, 23.67], [-1.33, 8.77, 24.46], [1.29, 2.87, 24.56], [-0.06, 4.41, 24.67], [-0.06, 1.41, 24.45], [-4.59, 5.91, 24.88], [-1.23, 5.87, 24.64], [-2.94, 8.7, 25.6], [0.32, 4.42, 26.62], [1.6, 5.86, 26.57], [-2.88, 7.03, 26.61], [1.33, 9.23, 7.64], [-0.07, 10.11, 8.11], [4.41, 5.25, 8.03], [2.41, 8.87, 9.11], [-0.05, 7.13, 9.96], [0.04, 10.37, 10.04], [4.34, 5.88, 9.83], [1.34, 5.91, 10.27], [-3.06, 4.59, 10.18], [2.85, 7.22, 10.05], [-0.01, 8.7, 11.11], [1.6, 5.92, 12.15], [4.25, 5.89, 11.99], [2.97, 7.36, 12.14], [-2.93, 4.43, 12.14], [-1.61, 2.94, 12.23], [1.62, 8.81, 12.23], [-0.08, 5.88, 13.19], [-2.94, 4.28, 14.12], [2.94, 7.49, 14.12], [1.47, 8.83, 14.22], [-1.47, 2.94, 14.22], [0.0, 7.49, 14.31], [0.0, 10.16, 14.31], [2.94, 5.88, 15.26], [-1.34, 2.94, 16.2], [1.34, 8.83, 16.2], [0.0, 10.3, 16.3], [0.0, 7.36, 16.3], [1.34, 5.88, 16.39], [4.55, 5.88, 16.39], [2.94, 8.83, 17.34], [0.0, 7.22, 18.28], [0.0, 10.43, 18.28], [4.41, 5.88, 18.38], [1.47, 5.88, 18.38], [-2.94, 4.55, 18.47], [2.94, 7.22, 18.47], [0.0, 8.83, 19.42], [1.61, 5.88, 20.36], [4.28, 5.88, 20.36], [2.94, 7.36, 20.46], [-2.94, 4.41, 20.46], [-1.61, 2.94, 20.55], [1.61, 8.83, 20.55], [-0.0, 5.87, 21.52], [-2.94, 4.3, 22.46], [2.96, 7.51, 22.43], [1.48, 8.82, 22.54], [-1.48, 2.98, 22.52], [0.04, 7.48, 22.62], [0.02, 10.15, 22.61], [2.99, 5.89, 23.53], [-1.36, 2.91, 24.6], [1.36, 8.83, 24.5], [-0.06, 10.3, 24.57], [-0.01, 7.33, 24.65], [1.4, 5.84, 24.69], [4.6, 5.9, 24.57], [-3.0, 3.03, 25.74], [-0.03, 10.22, 26.48], [-4.57, 5.86, 26.83], [0.45, 7.36, 26.67], [-1.25, 1.49, 52.85], [-5.53, 5.81, 52.85], [-2.12, 6.59, 51.56], [-0.44, 4.91, 51.55], [0.85, 7.87, 51.32], [-3.44, 3.58, 51.19], [-1.28, 8.63, 50.63], [-1.28, 2.8, 50.72], [1.61, 5.74, 50.63], [-4.22, 5.74, 50.72], [2.5, 3.64, 49.87], [0.8, 1.94, 49.87], [-0.41, 10.74, 49.84], [3.72, 6.61, 49.84], [-1.26, 7.5, 48.57], [-1.32, 3.98, 48.57], [0.48, 5.76, 48.57], [-3.04, 5.71, 48.57], [3.71, 6.64, 47.37], [-0.38, 10.74, 47.37], [0.8, 1.95, 47.31], [2.52, 3.65, 47.31], [-1.28, 2.8, 46.45], [-1.28, 8.69, 46.44], [-4.22, 5.74, 46.45], [1.66, 5.74, 46.44], [-3.36, 3.65, 45.58], [0.8, 7.83, 45.58], [-0.38, 4.85, 45.53], [-2.18, 6.64, 45.53], [-1.23, 1.63, 44.3], [-1.33, 9.86, 44.3], [-5.4, 5.78, 44.3], [2.84, 5.71, 44.3], [-2.18, 6.64, 43.07], [-0.38, 4.85, 43.07], [0.8, 7.83, 43.01], [-3.36, 3.65, 43.01], [-1.28, 8.69, 42.15], [-1.28, 2.8, 42.15], [1.66, 5.74, 42.15], [-4.22, 5.74, 42.15], [2.52, 3.65, 41.29], [0.8, 1.95, 41.29], [-0.38, 10.73, 41.23], [3.71, 6.64, 41.23], [-1.23, 7.51, 40.0], [-1.33, 3.98, 40.0], [0.48, 5.78, 40.0], [-3.04, 5.71, 40.0], [3.71, 6.64, 38.77], [-0.38, 10.73, 38.77], [0.8, 1.95, 38.71], [2.52, 3.65, 38.72], [-1.28, 2.8, 37.85], [-1.28, 8.69, 37.85], [-4.22, 5.74, 37.85], [1.66, 5.74, 37.85], [-3.36, 3.65, 36.99], [0.8, 7.83, 36.99], [-0.38, 4.85, 36.93], [-2.18, 6.64, 36.93], [-1.23, 1.63, 35.7], [-1.33, 9.86, 35.7], [-5.4, 5.78, 35.7], [2.84, 5.71, 35.7], [-2.18, 6.64, 34.47], [-0.38, 4.85, 34.47], [0.8, 7.83, 34.42], [-3.36, 3.65, 34.42], [-1.28, 8.69, 33.56], [-1.28, 2.8, 33.55], [1.66, 5.74, 33.56], [-4.22, 5.74, 33.55], [2.51, 3.65, 32.7], [0.81, 1.94, 32.67], [-0.37, 10.73, 32.62], [3.73, 6.62, 32.69], [-1.26, 7.52, 31.4], [-1.32, 3.98, 31.4], [0.47, 5.81, 31.41], [-3.06, 5.69, 31.39], [3.69, 6.67, 30.26], [-0.37, 10.79, 30.15], [0.8, 1.96, 30.09], [2.48, 3.7, 30.14], [-1.32, 2.81, 29.32], [-1.31, 8.75, 29.28], [-4.19, 5.78, 29.23], [1.64, 5.83, 29.29], [-3.34, 3.66, 28.19], [0.74, 7.91, 28.43], [-0.36, 4.79, 28.29], [-2.22, 6.74, 28.26], [-1.64, 10.06, 27.26], [3.71, 6.55, 27.51]], "largest_force_eV_per_A": 0.046}, "notes_on_the_results": {"warnings": ["ZnGa₂O₄'s bare levels, and so the dipole, are those of its partly filled plane, and may be far from a real surface's. So may the line-up, where the crystals hardly bond.", "Alone, the slab of IrAs₃ carries a field, by which its bare levels were moved 0.14 eV.", "Alone, the slab of IrAs₃ has states deep in its gap, as a face that isn't fully reconstructed does. Its bare levels, the dipole and the work may therefore be far from a real surface's, and so may the line-up where the crystals hardly bond.", "The joined cell has rearranged, moving an atom of O in ZnGa₂O₄ by 2.5 Å and an atom of As in IrAs₃ by 1.3 Å, and another search could end elsewhere.", "Alone, the slab of ZnGa₂O₄ has rearranged, moving an atom of O by 2.9 Å. Its bare levels are that slab's, and the work is measured against it.", "Alone, the slab of IrAs₃ has rearranged, moving an atom of As by 1.4 Å. Its bare levels are that slab's, and the work is measured against it.", "The method joins the film to the table's slab again only where under 0.5 J/m² of work is left, so this joined cell is the search's own, and may not be the lowest. A lower one would have a higher work, and could have another line-up and dipole.", "The comparison with measurements had each search's own bare slabs and joined cell, so it doesn't test a work that is found this way."], "why_null": "Values of valence_offset_eV, conduction_offset_eV, work_of_separation_J_per_m2, shortest_distance_across_A, interface_dipole_eV, alignment, other_endings and bonding that aren't known to be sound are left out."}, "run_times": ["structure search with the learned potential PET-MAD and D3 (222 atoms): 833 s on 16 vCPUs (AMD EPYC).", "r²SCAN+rVV10 potentials and edges of a bulk crystal in our DFT code, 2 runs (14 to 16 atoms): 4 to 7 s each on 16 vCPUs (AMD EPYC).", "HSE06 band edges of a bulk crystal in our DFT code, 2 runs (14 to 16 atoms): 18 to 31 s each on 16 vCPUs (AMD EPYC, Intel Xeon).", "r²SCAN+rVV10 relaxation of a slab in our DFT code, 5 runs (96 to 222 atoms): 76 to 1,329 s each on 16 vCPUs (Intel Xeon).", "r²SCAN+rVV10 single point of a slab in our DFT code, 2 runs (222 atoms): 433 to 503 s each on 60 vCPUs (Intel Xeon).", "r²SCAN+rVV10 single point of a slab in our DFT code, 3 runs (96 to 126 atoms): 131 to 221 s each on 16 vCPUs (Intel Xeon).", "r²SCAN+rVV10 single point of the table's slab in our DFT code (126 atoms): 497 s on 16 vCPUs (Intel Xeon).", "HSE06 band edges of ZnGa₂O₄, at listed points and over the zone, in our DFT code (14 atoms): 19 s on 16 vCPUs (AMD EPYC).", "HSE06 band edges of IrAs₃, at listed points and over the zone, in our DFT code (16 atoms): 15 s on 16 vCPUs (AMD EPYC)."]}